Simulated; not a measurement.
{"material": "C2 BaTi₂O₅(001) on Cmce Bi₂TeO₆(111)", "family": "junctions of semiconductors and insulators", "design": {"substrate": "Bi2TeO6", "film": "BaTi2O5", "fit": 1}, "method": "One abrupt interface between two stoichiometric slabs in vacuum, at 0 K, with the film strained to the substrate. Indices are on the axes of each space group's standard setting. Each crystal was relaxed beforehand in r²SCAN+rVV10 in VASP. The learned potential PET-MAD ranked its faces and endings, and with D3 chose the arrangement, and but for magnetic metals and some other magnets set the film's thinning and inner displacements and each slab's far face, which DFT holds as they are. r²SCAN+rVV10 in our DFT code (PAW, 480 eV, dipole correction) relaxed up to 6 Å on each side of the interface, and the same atoms of each slab alone, for up to three pairs of endings. The values are those of the pair with the highest work of separation less the cost of its two cuts, which is the potential's less what the bare slabs gain in DFT. Band edges are those of the unstrained bulk crystals in HSE06, plus any spin–orbit shift from r²SCAN in VASP, lined up by the atoms' potentials in each slab's middle, and followed to the interface along any field there.", "check_against_measurements": {"summary": "The valence offsets were compared with published measurements on 103 pairs, whatever face was measured, and the conduction offsets on 40, many of them derived from measured gaps. They were 0.91 and 0.93 eV off (root mean square). Half of the valence offsets were within 0.38 eV, but 19 missed by over 1 eV, and the worst by 3.9 eV. Sorted afterwards, those with a face that is said to be made neutral by a partly filled plane, or with a warning of a field, did no better than predicting no change, and those with a gap of over 6 eV were about 1.2 eV off. The work and the dipole are unchecked. About a fifth of the library was added after this comparison: most of its magnets, ordered alloys and semimetals, every crystal of over 24 atoms, and those with Pr, Nd or a noble gas.", "properties": {"valence offset": {"bar": "missed, with a mean error in a change of 0.92 eV, against a bar of 0.35 and 1.76 for predicting no change", "least_change_taken_as_resolved": "0.95 eV"}, "conduction offset": {"bar": "missed, with a mean error in a change of 0.70 eV, against a bar of 0.35 and 1.42 for predicting no change", "least_change_taken_as_resolved": "0.95 eV"}}}, "known_limit": "Our DFT code often warns that a k-mesh, which is shifted off Γ, lacks the crystal's symmetry. For 107 bulk crystals with that warning, the HSE06 gaps were within 0.1 eV of VASP's. Its effect on the slabs is untested.", "warnings": ["Nothing tests how far the two crystals would react in time, or whether this interface could be grown. Other faces, endings or oxygen contents can give very different values."], "caution": "Some of these results are doubtful; see the notes after them.", "substrate": {"formula": "Bi2TeO6", "space_group": "Cmce", "lattice_lengths_A": [5.362, 16.491, 5.373], "face": "(111)", "cells_in_the_ending": 1, "outer_planes_before_relaxing": "O, Bi₂ at 0.5 Å, O₃ at 0.9 Å, Te₂O₄ at 1.8 Å (the cut goes through a plane of O₂, and leaves it partly filled, with O)", "on_the_relaxed_bare_face": "each element's outermost atom lies at a depth of 0.0 Å for O, 0.5 Å for Bi and 1.7 Å for Te", "hse06_gap_eV": 2.97, "r2scan_rvv10_gap_without_spin_orbit_coupling_eV": 2.15, "spin_orbit_coupling_included": true, "bare_ionisation_energy_eV": 7.12, "bare_electron_affinity_eV": 4.15}, "film": {"formula": "BaTi2O5", "space_group": "C2", "lattice_lengths_A": [16.893, 3.917, 9.405], "face": "(001)", "cells_in_the_ending": 2, "outer_planes_before_relaxing": "Ba, O₄ at 0.8 Å, Ti₂ at 1.2 Å, Ti₂O₂ at 1.6 Å", "on_the_relaxed_bare_face": "each element's outermost atom lies at a depth of 0.0 Å for Ba, 0.5 Å for O and 1.0 Å for Ti", "note": "The lattice lengths are the unstrained crystal's, and the bare levels the strained film's.", "hse06_gap_eV": 3.57, "r2scan_rvv10_gap_without_spin_orbit_coupling_eV": 2.47, "spin_orbit_coupling_included": true, "bare_ionisation_energy_eV": 5.19, "bare_electron_affinity_eV": 1.62}, "fit": "2 cells of BaTi₂O₅(001) on 1 of Bi₂TeO₆(111), with [010] along [10-1], in 64.2 Å² and 186 atoms; the film is strained by +0.2% and −3.1% in the plane and +2.1% along its normal", "values": {"valence_offset_eV": 0.58, "conduction_offset_eV": 1.19, "work_of_separation_J_per_m2": 0.83, "shortest_distance_across_A": 2.28, "interface_dipole_eV": -1.34, "alignment": "staggered (type II), with the lower conduction edge in Bi₂TeO₆ and the higher valence edge in BaTi₂O₅"}, "standard_errors": {"work_of_separation_J_per_m2": 0.01, "valence_offset_eV": 0.04, "conduction_offset_eV": 0.04, "interface_dipole_eV": 0.02, "shortest_distance_across_A": 0.06}, "definitions": {"valence_offset_eV": "The film's valence edge less the substrate's.", "conduction_offset_eV": "The film's conduction edge less the substrate's.", "work_of_separation_J_per_m2": "The energy to part the interface into two relaxed slabs, with the film still strained.", "shortest_distance_across_A": "The shortest distance between an atom of the substrate and one of the film.", "interface_dipole_eV": "How far joining raises the film's levels against the substrate's, from where a common vacuum level puts them.", "standard_errors": "Rough allowances for tied endings, a field in a slab, charge in r²SCAN's bands or a semimetal's gap on the k-mesh. They aren't statistical, and leave out the method's own error."}, "search": ["the learned potential PET-MAD, with D3's dispersion, relaxed 32 placings of 2 pairs of endings, and has a work of separation of 0.96 J/m² for this one", "Bi₂TeO₆ ends, before relaxing and in one cell of its face, in O, Bi₂ at 0.5 Å, O₃ at 0.9 Å, Te₂O₄ at 1.8 Å (the cut goes through a plane of O₂, and leaves it partly filled, with O)", "BaTi₂O₅(001) is made neutral by a partly filled outer plane, and ends, before relaxing and in 2 cells of its face, in Ba, O₄ at 0.8 Å, Ti₂ at 1.2 Å, Ti₂O₂ at 1.6 Å", "BaTi₂O₅ is chiral, and the search may have laid it in either hand"], "other_endings": ["in the same DFT with Bi₂TeO₆ ending in O, Bi₂ at 0.7 Å, O₃ at 1.1 Å, Te₂O₄ at 1.9 Å (the cut goes through a plane of O₂, and leaves it partly filled, with O), which ranks 0.02 J/m² behind: valence offset +0.66 eV, conduction offset +1.27 eV, dipole −1.39 eV and work of separation 0.85 J/m², with a bare ionisation energy of 7.25 eV for Bi₂TeO₆ and O–Bi nearest across (its joined cell's furthest atom, of O, moved 1.08 Å)", "another pair of endings ties with the first, in this ranking or in the potential's alone, so its values could have come first"], "bonding": "shortest distance across 2.28 Å (Ti–O, the film's atom first); contacts within 1.17 times their covalent radii and 0.7 Å of both atoms' shortest: Ti–O 1.6 per nm² at 2.28 Å, O–Bi 1.6 per nm² at 2.39 Å, Ba–O 4.7 per nm² at 2.66–2.91 Å, Ba–Bi 1.6 per nm² at 3.28 Å", "structure": {"cell_A": [[7.591, 0.0, 0.0], [-1.894, 8.461, 0.0], [0.0, 0.0, 51.2]], "symbols": "O Bi Bi O O O O O Te Te O O O O O Bi Bi O O Bi Bi O O O O O Te Te O O O O O Bi Bi O O Bi Bi O O O O O Te Te O O O O O Bi Bi O O Bi Bi O O O O O Te Te O O O O O Bi Bi O O Bi Bi O O O O O Te Te O O O O O Bi Bi O Ba O O O O Ti Ti O O Ti Ti O O O O Ti Ti O O O O Ba Ba O O Ba Ba O O O O Ti Ti O O O O Ti Ti O O Ti Ti O O O O Ba Ba O O O O Ti Ti O O Ti Ti O O O O Ti Ti O O O O Ba Ba O O Ba Ba O O O O Ti Ti O O O O Ti Ti O O Ti Ti O O O O Ba", "substrate_atoms": 90, "positions_from_the_learned_potential_A": [[2.41, 4.05, 6.88], [-0.1, 1.99, 7.2], [3.68, 2.0, 7.02], [5.73, 0.81, 7.22], [1.8, 0.8, 7.25], [1.57, 6.79, 7.79], [5.99, 6.9, 8.03], [3.85, 5.54, 8.82], [1.94, 5.05, 8.41], [5.71, 5.14, 8.5], [-0.04, 4.54, 8.19], [5.34, 3.48, 7.76], [1.98, 3.42, 9.4], [3.78, 1.24, 9.05], [-0.04, 1.17, 9.15], [0.11, 8.16, 9.12], [3.81, 8.38, 9.4], [1.66, 5.99, 10.16], [5.96, 4.87, 10.35], [3.7, 2.67, 10.9], [0.14, 2.72, 10.94], [1.93, 1.42, 11.16], [5.63, 1.4, 11.1], [5.35, 7.52, 11.23], [2.18, 7.76, 12.02], [-0.03, 6.38, 12.11], [5.67, 5.91, 12.1], [1.88, 5.91, 12.1], [3.78, 5.48, 12.2], [1.6, 4.07, 12.24], [5.95, 4.19, 12.78], [-0.02, 1.91, 13.02], [3.78, 1.87, 13.03], [5.64, 0.63, 13.28], [1.91, 0.64, 13.35], [5.68, 6.76, 13.85], [1.88, 5.9, 14.05], [-0.05, 3.56, 14.55], [3.82, 3.58, 14.62], [5.68, 2.33, 14.87], [1.88, 2.3, 14.88], [3.5, 0.01, 15.12], [0.26, 0.14, 15.66], [3.78, 7.19, 15.7], [1.89, 6.76, 15.8], [5.68, 6.76, 15.8], [-0.01, 6.33, 15.9], [5.4, 4.92, 15.94], [2.16, 5.05, 16.48], [3.78, 2.76, 16.72], [-0.01, 2.72, 16.73], [1.85, 1.48, 16.98], [5.72, 1.49, 17.05], [1.89, 7.61, 17.55], [5.69, 6.75, 17.75], [3.75, 4.41, 18.25], [0.03, 4.43, 18.32], [1.89, 3.18, 18.57], [5.69, 3.15, 18.58], [7.3, 0.86, 18.82], [4.05, 0.97, 19.43], [-0.01, 8.05, 19.31], [5.7, 7.59, 19.5], [1.88, 7.56, 19.51], [3.8, 7.22, 19.78], [1.67, 5.71, 19.56], [6.03, 5.95, 20.3], [-0.01, 3.57, 20.42], [3.81, 3.54, 20.47], [5.67, 2.31, 20.64], [1.96, 2.3, 20.61], [0.21, 0.15, 21.36], [1.62, 7.48, 21.46], [0.02, 5.08, 22.21], [3.81, 5.09, 22.28], [5.77, 3.81, 22.45], [1.85, 3.76, 22.35], [3.3, 1.53, 22.52], [-0.0, 1.32, 24.23], [5.63, 0.26, 22.8], [1.87, 8.26, 23.24], [5.62, 8.24, 23.19], [-0.07, 7.9, 23.57], [5.29, 6.5, 23.63], [2.28, 6.57, 23.86], [3.82, 4.11, 24.19], [-0.01, 4.45, 24.31], [2.37, 2.51, 24.28], [5.98, 3.18, 24.7], [3.83, 0.82, 24.88], [5.68, 0.92, 44.32], [-0.08, 2.66, 43.79], [3.83, 2.68, 43.82], [1.87, 4.87, 43.63], [5.67, 4.87, 43.62], [-0.02, 4.41, 43.3], [3.76, 4.41, 43.34], [-0.03, 6.53, 43.16], [3.77, 6.59, 43.37], [1.86, 6.72, 42.75], [5.68, 6.7, 42.74], [3.81, 0.14, 42.6], [7.5, 0.13, 42.57], [1.87, 1.89, 41.73], [5.64, 1.92, 41.84], [0.08, 1.91, 41.88], [3.79, 1.93, 41.87], [0.0, 3.94, 41.61], [3.74, 3.95, 41.63], [1.92, 6.35, 41.08], [5.63, 6.33, 41.08], [-0.01, 7.95, 40.04], [3.79, 7.99, 40.04], [-0.05, 1.74, 39.89], [3.78, 1.75, 39.89], [1.89, 4.0, 39.73], [5.68, 3.98, 39.76], [-0.02, 5.61, 38.77], [3.77, 5.61, 38.77], [1.87, 8.04, 38.17], [5.67, 8.04, 38.17], [3.84, 1.56, 37.97], [0.05, 1.56, 37.97], [1.85, 1.62, 37.96], [5.65, 1.62, 37.96], [-0.04, 3.37, 37.23], [3.76, 3.37, 37.23], [-0.02, 5.23, 37.08], [3.77, 5.23, 37.08], [1.87, 5.45, 36.72], [5.67, 5.45, 36.72], [1.87, 7.56, 36.42], [5.67, 7.56, 36.42], [-0.03, 7.09, 36.17], [3.77, 7.09, 36.17], [3.77, 0.86, 35.94], [-0.03, 0.86, 35.94], [5.68, 2.83, 35.24], [1.88, 2.83, 35.24], [-0.02, 4.79, 34.54], [3.77, 4.79, 34.54], [1.87, 7.02, 34.31], [5.67, 7.02, 34.31], [-0.03, 6.56, 34.06], [3.77, 6.56, 34.06], [1.87, 0.21, 33.76], [5.67, 0.21, 33.76], [3.77, 0.43, 33.4], [-0.03, 0.43, 33.4], [3.76, 2.29, 33.25], [-0.04, 2.29, 33.25], [1.85, 4.04, 32.52], [5.65, 4.04, 32.52], [0.05, 4.1, 32.52], [3.85, 4.1, 32.52], [-0.03, 6.08, 32.32], [3.77, 6.08, 32.32], [3.78, 0.05, 31.73], [7.57, 0.05, 31.73], [1.91, 1.71, 30.71], [5.67, 1.7, 30.73], [-0.03, 3.92, 30.6], [3.75, 3.89, 30.61], [1.9, 6.12, 30.43], [5.68, 6.12, 30.44], [-0.01, 7.81, 29.51], [3.79, 7.79, 29.49], [3.8, 1.7, 28.79], [-0.02, 1.74, 28.89], [3.86, 3.71, 28.51], [0.02, 3.77, 28.59], [1.85, 3.77, 28.64], [5.65, 3.75, 28.71], [-0.02, 5.59, 28.0], [3.74, 5.57, 27.97], [-0.04, 7.47, 27.84], [3.82, 7.43, 27.82], [1.88, 7.57, 27.32], [5.68, 7.63, 27.38], [3.8, 1.19, 27.06], [-0.01, 1.25, 27.2], [1.86, 0.82, 26.91], [5.71, 0.82, 26.91], [3.7, 3.0, 26.64], [-0.04, 3.02, 26.67], [1.84, 5.18, 26.07]], "relaxed_positions_A": [[2.41, 4.05, 6.88], [-0.1, 1.99, 7.2], [3.68, 2.0, 7.02], [5.73, 0.81, 7.22], [1.8, 0.8, 7.25], [1.57, 6.79, 7.79], [5.99, 6.9, 8.03], [3.85, 5.54, 8.82], [1.94, 5.05, 8.41], [5.71, 5.14, 8.5], [-0.04, 4.54, 8.19], [5.34, 3.48, 7.76], [1.98, 3.42, 9.4], [3.78, 1.24, 9.05], [-0.04, 1.17, 9.15], [0.11, 8.16, 9.12], [3.81, 8.38, 9.4], [1.66, 5.99, 10.16], [5.96, 4.87, 10.35], [3.7, 2.67, 10.9], [0.14, 2.72, 10.94], [1.93, 1.42, 11.16], [5.63, 1.4, 11.1], [5.35, 7.52, 11.23], [2.18, 7.76, 12.02], [-0.03, 6.38, 12.11], [5.67, 5.91, 12.1], [1.88, 5.91, 12.1], [3.78, 5.48, 12.2], [1.6, 4.07, 12.24], [5.95, 4.19, 12.78], [-0.02, 1.91, 13.02], [3.78, 1.87, 13.03], [5.64, 0.63, 13.28], [1.91, 0.64, 13.35], [5.68, 6.76, 13.85], [1.88, 5.9, 14.05], [-0.05, 3.56, 14.55], [3.82, 3.58, 14.62], [5.68, 2.33, 14.87], [1.88, 2.3, 14.88], [3.5, 0.01, 15.12], [0.26, 0.14, 15.66], [3.78, 7.19, 15.7], [1.89, 6.76, 15.8], [5.68, 6.76, 15.8], [-0.01, 6.33, 15.9], [5.4, 4.92, 15.94], [2.16, 5.05, 16.48], [3.78, 2.76, 16.72], [-0.01, 2.72, 16.73], [1.85, 1.48, 16.98], [5.72, 1.49, 17.05], [1.89, 7.61, 17.55], [5.69, 6.75, 17.75], [3.75, 4.41, 18.25], [0.03, 4.43, 18.32], [1.89, 3.18, 18.57], [5.69, 3.15, 18.58], [7.3, 0.86, 18.82], [4.03, 0.97, 19.39], [-0.02, 8.03, 19.27], [5.7, 7.6, 19.49], [1.87, 7.58, 19.5], [3.79, 7.26, 19.76], [1.69, 5.73, 19.53], [6.0, 5.96, 20.28], [-0.01, 3.57, 20.4], [3.81, 3.54, 20.45], [5.67, 2.33, 20.66], [1.96, 2.31, 20.62], [0.22, 0.15, 21.32], [1.57, 7.51, 21.42], [0.04, 5.07, 22.23], [3.82, 5.08, 22.3], [5.77, 3.82, 22.43], [1.85, 3.74, 22.34], [3.37, 1.54, 22.5], [-0.08, 1.31, 24.17], [5.63, 0.14, 22.69], [1.88, 8.25, 23.19], [5.61, 8.23, 23.14], [-0.09, 7.99, 23.53], [5.34, 6.49, 23.6], [2.2, 6.54, 23.8], [3.81, 4.1, 24.19], [0.01, 4.42, 24.31], [2.42, 2.47, 24.3], [6.03, 3.16, 24.78], [3.88, 0.77, 24.83], [5.68, 0.91, 44.32], [-0.08, 2.65, 43.79], [3.83, 2.67, 43.82], [1.87, 4.86, 43.63], [5.67, 4.85, 43.62], [-0.02, 4.39, 43.3], [3.76, 4.39, 43.34], [-0.03, 6.51, 43.16], [3.77, 6.58, 43.37], [1.86, 6.7, 42.75], [5.68, 6.69, 42.74], [3.81, 0.12, 42.6], [7.5, 0.11, 42.57], [1.87, 1.88, 41.73], [5.65, 1.9, 41.84], [0.08, 1.89, 41.89], [3.8, 1.91, 41.87], [0.0, 3.93, 41.61], [3.74, 3.94, 41.63], [1.92, 6.33, 41.08], [5.64, 6.32, 41.08], [-0.01, 7.94, 40.04], [3.79, 7.97, 40.04], [-0.05, 1.73, 39.89], [3.78, 1.74, 39.89], [1.89, 3.98, 39.73], [5.68, 3.96, 39.76], [-0.02, 5.6, 38.77], [3.78, 5.6, 38.77], [1.87, 8.03, 38.17], [5.67, 8.03, 38.17], [3.85, 1.54, 37.97], [0.05, 1.54, 37.97], [1.85, 1.61, 37.96], [5.65, 1.61, 37.96], [-0.04, 3.35, 37.23], [3.76, 3.35, 37.23], [-0.02, 5.21, 37.08], [3.77, 5.21, 37.08], [1.87, 5.43, 36.72], [5.67, 5.43, 36.72], [1.87, 7.55, 36.42], [5.67, 7.55, 36.42], [-0.02, 7.08, 36.17], [3.77, 7.08, 36.17], [3.77, 0.85, 35.94], [-0.02, 0.85, 35.94], [5.68, 2.81, 35.24], [1.88, 2.81, 35.24], [-0.02, 4.78, 34.54], [3.77, 4.78, 34.54], [1.87, 7.01, 34.31], [5.67, 7.01, 34.31], [-0.03, 6.54, 34.06], [3.77, 6.54, 34.06], [1.87, 0.2, 33.76], [5.67, 0.2, 33.76], [3.77, 0.42, 33.4], [-0.02, 0.42, 33.4], [3.76, 2.28, 33.25], [-0.04, 2.28, 33.25], [1.85, 4.02, 32.52], [5.65, 4.02, 32.52], [0.06, 4.09, 32.52], [3.85, 4.09, 32.52], [-0.03, 6.06, 32.32], [3.77, 6.06, 32.32], [3.78, 0.03, 31.72], [7.57, 0.04, 31.72], [1.91, 1.68, 30.73], [5.67, 1.66, 30.73], [-0.03, 3.91, 30.57], [3.75, 3.88, 30.57], [1.9, 6.13, 30.44], [5.68, 6.13, 30.45], [-0.01, 7.79, 29.48], [3.8, 7.78, 29.48], [3.79, 1.69, 28.79], [-0.0, 1.72, 28.87], [3.83, 3.7, 28.56], [-0.01, 3.76, 28.62], [1.85, 3.76, 28.59], [5.65, 3.72, 28.67], [-0.02, 5.56, 27.97], [3.76, 5.54, 27.96], [-0.04, 7.43, 27.82], [3.82, 7.41, 27.81], [1.89, 7.55, 27.32], [5.69, 7.62, 27.36], [3.81, 1.17, 27.08], [0.0, 1.21, 27.19], [1.87, 0.77, 26.87], [5.72, 0.79, 26.9], [3.68, 2.95, 26.59], [-0.05, 2.98, 26.62], [1.86, 5.16, 26.08]], "largest_force_eV_per_A": 0.111}, "notes_on_the_results": {"warnings": ["Bi₂TeO₆'s bare levels, and so the dipole, are those of its partly filled plane, and may be far from a real surface's. So may the line-up, where the crystals hardly bond.", "BaTi₂O₅'s bare levels, and so the dipole, are those of its partly filled plane, and may be far from a real surface's. So may the line-up, where the crystals hardly bond.", "The joined cell has rearranged, moving an atom of O in Bi₂TeO₆ by 1.3 Å, and another search could end elsewhere."]}, "run_times": ["structure search with the learned potential PET-MAD and D3 (186 atoms): 696 s on 16 vCPUs (Intel Xeon).", "r²SCAN+rVV10 potentials and edges of a bulk crystal in our DFT code, 2 runs (18 to 24 atoms): 8 to 16 s each on 16 vCPUs (AMD EPYC).", "HSE06 band edges of a bulk crystal in our DFT code (18 atoms): 26 s on 16 vCPUs (Intel Xeon).", "HSE06 band edges of a bulk crystal in our DFT code (24 atoms): 11 s on 60 vCPUs (AMD EPYC).", "r²SCAN+rVV10 relaxation of a slab in our DFT code, 5 runs (90 to 186 atoms): 70 to 871 s each on 16 vCPUs (AMD EPYC).", "r²SCAN+rVV10 single point of a slab in our DFT code, 5 runs (90 to 186 atoms): 65 to 544 s each on 16 vCPUs (AMD EPYC)."]}